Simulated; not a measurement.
{"property": "local vibrational modes of a defect", "host": "α-Al₂O₃", "formula": "Al2O3", "defect": "an interstitial O paired with an interstitial O", "symbol": "O_i–O_i", "charge": "+2", "space_group_of_the_host": "R-3c", "series": ["Local modes of an interstitial O paired with another defect, in α-Al₂O₃", "Local modes of O_i–O_i in α-Al₂O₃, by charge", "Local modes of O_i–O_i(+2) across hosts"], "method": "Every value is calculated by DFT, and not measured, in the plane-wave PAW program VASP 6.6.1, and is in the meta-GGA r²SCAN unless it's under another method's name. The cell has 80 sites, on the lattice of r²SCAN in our DFT code, with one mean-value k-point, a cutoff of 500 eV and the PAW files Al and O_GW_new. Its charge has a uniform background, and its forces no correction for that. Each run began with a rough one in PBEsol, from neutral atoms, whose mismatch in charge can set off a BRMIX warning there. The form and spin that it starts from were the lowest at this charge in HSE06, in a search of many sites, shapes and spins in our DFT code, on an earlier build, in which this charge is stable for some Fermi levels. That leaves out states whose carrier spreads into the host's bands. Such a search misses a lower form in about 4% of cases. r²SCAN relaxed that start, and moved each light atom (O#1 and O#2) by ±0.02 Å along three axes. The other force constants began as the perfect supercell's in r²SCAN, with guessed springs for new bonds. Those that a local mode needs were then calculated, by further moves along it, until at least 95% of it lay along calculated moves. That analysis is by our own code. To compare methods, the screened hybrid HSE06 and the GGAs PBEsol and RPBE were each set to relax the defect in that cell, and to move it there along the highest of those modes, up to three (only the highest of a degenerate set), allowing for a small change in their shape. All keep that one lattice. Each method's own would change its values. There is no dispersion term, spin–orbit coupling, temperature or zero-point expansion of the lattice.", "lab_check": "For modes of heavier atoms, r²SCAN passed a check against 45 measured lines in semiconductors, with none in an oxide. It found no mode for one. Its harmonic values of the rest were 2.0% off on average and 9% at worst, and its changes between defects in one host were 8% off, with the right sign in 269 of the 270 that were over 3%. HSE06 was about 2% off, and PBEsol and RPBE 3 to 4% too low. Over both H and heavier atoms, 45 isotope shifts were 4.6% off. Most of the measured lines were read in abstracts, reviews and tables, and no mode in a gap of the host's bands was among them.", "known_error": "In 95 defects in oxides, nitrides and other crystals with wide gaps, a cell of about twice this size changed local modes by 0.5% on average and 2.6% at most, but for one that relaxed otherwise. A 2×2×2 k-mesh changed those of about 120 defects by 0.2% on average and 3% at most. Harder PAW files at 950 eV changed 115 defects' modes by 0.5% on average and 7% at most. Moving every atom changed three defects' by at most 0.2%. A mode near a band's edge can count as local in one cell and not in another, and one can be missed if it's weakly localised, above all in a gap, or if it lies mostly on a displaced neighbour. Under 1,000 cm⁻¹ HSE06's values, which come from its forces, are now and then rough. ", "definitions": "A local mode here lies outside the perfect crystal's phonon bands (over 1% above their top, or in a gap and 2.5% clear of them), and has at least 30% of its kinetic energy on the light atoms and their neighbours. The defect's other atoms may have modes of their own, which are given apart, and only where they were calculated and lie over 2% above the bands. The point group is that of the atoms within about 3 Å of the defect, to 0.05 Å. Modes that it makes degenerate are given as one, at their mean, since the cell's shape and its k-points can split them, and can lower the point group too. Wavenumbers are harmonic unless they're called anharmonic, and are for each element's commonest isotope. Whether a mode shows in infrared absorption or Raman scattering isn't calculated. A light atom's force constants and own wavenumbers are with every other atom held, along its three principal axes, and aren't lines of a spectrum. Its quartiles are those of the wavenumbers among which its kinetic energy along that axis is shared once all atoms move. Inside the host's bands these are rough, since they rest mostly on the perfect crystal's force constants, and are no sharp lines. A small v is a vacancy.", "structure_in_r²SCAN": {"shape": "One O lies 0.79 Å from a 4-fold site of O, with 1 O at 1.34 Å and 1 Al at 1.79 Å. One O lies 0.91 Å from a 4-fold site of O, with 1 O at 1.38 Å and 2 Al at 1.83 to 1.84 Å. Those two atoms are 2.20 Å apart. Of the host's other atoms, these have drawn apart: Al–O from 1.97 to 2.68 Å, Al–O from 1.97 to 2.66 Å, Al–O from 1.97 to 2.60 Å, Al–O from 1.97 to 2.61 Å and Al–O from 1.86 to 2.47 Å.", "point_group": "C1", "atoms_Å": {"O#1": "0.000 0.000 0.000", "O#2": "2.163 0.094 0.411", "O#3": "0.221 1.172 0.613", "O#4": "2.875 -1.083 0.338", "Al#5": "-0.622 -1.048 1.311", "Al#6": "1.862 0.573 2.150", "Al#7": "1.906 0.693 -1.314", "O#8": "2.620 2.099 0.085"}, "largest_force_left_eV/Å": 0.005}, "electrons_in_r²SCAN": {"net_spin_μB": 2, "moments_in_the_atoms'_spheres_μB": {"O#1": 0.46, "O#2": 0.26, "O#3": 0.29, "O#4": 0.08, "O#8": 0.49}, "least_gap_within_one_spin_at_the_k_point_eV": 1.02, "energies_of_other_net_spins_above_it_unrelaxed_eV": {"0 μB, with every electron paired (opposed spins weren't tried, and may lie lower)": 0.8, "4 μB": 5.67}}, "top_of_the_host's_phonon_bands_in_r²SCAN": "877 cm⁻¹, from the force constants of a perfect cell of 190 sites. Those lack the long-range field of the longest longitudinal optical waves, which may lie higher, or in a gap. Without that field a gap among the optical bands can also close, and a mode in it then isn't listed.", "local_modes": [{"r²SCAN_wavenumber_cm⁻¹": 1153, "degeneracy": 1, "lies": "32% above the host's phonon bands", "motion": "It mainly stretches O#3–O#1.", "shares_of_its_kinetic_energy": {"O#3": 0.5, "O#1": 0.48}, "moves_for_a_longest_of_1": {"O#1": "-0.19 -0.90 -0.35", "O#3": "0.14 0.89 0.43", "Al#5": "-0.01 -0.02 -0.05"}, "changes_of_bonds_with_those_moves": {"O#1–O#3": 1.98, "O#1–Al#5": -0.36}, "direction_of_O#1's_move": "69° from the c axis", "isotopes_in_r²SCAN": [{"change": "¹⁸O in place of ¹⁶O at O#1 and O#2", "wavenumber_cm⁻¹": 1122, "shift_cm⁻¹": -31.3}, {"change": "¹⁸O in place of ¹⁶O at O#3", "wavenumber_cm⁻¹": 1121, "shift_cm⁻¹": -32.1}], "by_method_cm⁻¹": {"r²SCAN": 1153, "HSE06": 1311, "PBEsol": 1090, "RPBE": 1079}, "methods'_range_as_%_of_their_mean": 20.1}, {"r²SCAN_wavenumber_cm⁻¹": 1098, "degeneracy": 1, "lies": "25% above the host's phonon bands", "motion": "It mainly stretches O#4–O#2.", "shares_of_its_kinetic_energy": {"O#2": 0.5, "O#4": 0.47}, "moves_for_a_longest_of_1": {"O#1": "0.04 -0.05 -0.01", "O#2": "-0.57 0.82 0.07", "O#3": "0.07 0.02 0.03", "O#4": "0.52 -0.82 -0.03", "O#8": "-0.01 -0.08 0.02"}, "changes_of_bonds_with_those_moves": {"O#2–O#4": 1.97, "O#2–Al#6": -0.4, "O#2–Al#7": -0.28}, "direction_of_O#2's_move": "86° from the c axis", "isotopes_in_r²SCAN": [{"change": "¹⁸O in place of ¹⁶O at O#1 and O#2", "wavenumber_cm⁻¹": 1067, "shift_cm⁻¹": -30.7}, {"change": "¹⁸O in place of ¹⁶O at O#4", "wavenumber_cm⁻¹": 1069, "shift_cm⁻¹": -28.8}], "by_method_cm⁻¹": {"r²SCAN": 1098, "HSE06": 1161, "PBEsol": 1131, "RPBE": 1105}, "methods'_range_as_%_of_their_mean": 5.7}], "light_atoms_in_r²SCAN": [{"atom": "O#1", "neighbours_Å": {"O#3": 1.341, "Al#5": 1.79}, "angle_between_them_°": 104, "principal_axes": [{"axis": "0.20 0.94 0.29", "force_constant_eV/Å²": 41.3, "own_wavenumber_cm⁻¹": 838, "quartiles_cm⁻¹": [250, 720, 1150]}, {"axis": "0.10 0.28 -0.96", "force_constant_eV/Å²": 17.0, "own_wavenumber_cm⁻¹": 537, "quartiles_cm⁻¹": [290, 490, 680]}, {"axis": "0.98 -0.22 0.04", "force_constant_eV/Å²": 9.28, "own_wavenumber_cm⁻¹": 397, "quartiles_cm⁻¹": [260, 360, 470]}]}, {"atom": "O#2", "neighbours_Å": {"O#4": 1.378, "Al#6": 1.829, "Al#7": 1.845}, "principal_axes": [{"axis": "-0.59 0.81 0.07", "force_constant_eV/Å²": 40.8, "own_wavenumber_cm⁻¹": 832, "quartiles_cm⁻¹": [400, 860, 1100]}, {"axis": "-0.09 0.03 -1.00", "force_constant_eV/Å²": 28.8, "own_wavenumber_cm⁻¹": 699, "quartiles_cm⁻¹": [670, 760, 800]}, {"axis": "0.80 0.59 -0.06", "force_constant_eV/Å²": 8.26, "own_wavenumber_cm⁻¹": 375, "quartiles_cm⁻¹": [240, 340, 430]}]}], "bonds_by_method_Å": {"O#1–O#3": {"r²SCAN": 1.341, "HSE06": 1.303, "PBEsol": 1.359, "RPBE": 1.367}, "O#2–O#4": {"r²SCAN": 1.378, "HSE06": 1.37, "PBEsol": 1.356, "RPBE": 1.37}}, "host_crystal": {"primitive_cell_Å": ["-4.7596 0.0000 0.0000", "2.3798 -4.1219 0.0000", "-2.3798 1.3740 4.3321"], "supercell_matrices": {"80 sites": [[-2, -2, 0], [-2, 0, 0], [0, 0, -2]]}}, "run_times": ["r²SCAN relaxation, force constants and local modes, in VASP, in the small cell (82 atoms): 3,058 s on 16 vCPUs (Intel Xeon).", "HSE06 relaxation and displacements, in VASP, in the small cell (82 atoms): 3,479 s on 32 vCPUs (Intel Xeon).", "PBEsol relaxation and displacements, in VASP, in the small cell (82 atoms): 739 s on 16 vCPUs (AMD EPYC).", "RPBE relaxation and displacements, in VASP, in the small cell (82 atoms): 742 s on 16 vCPUs (Intel Xeon).", "r²SCAN single point at another spin, in VASP, in the small cell, 2 runs (82 atoms): 146 to 229 s each on 16 vCPUs (AMD EPYC)."]}